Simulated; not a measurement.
{"series": "Thermal ALD on Al₃Ta(110) with Al(CH3)3", "what_changes": "the metal's precursor", "about": "These values are gathered from the members' own records, and the series may have further members that aren't given here. A pair of members is compared in the methods that have both. The methods disagree on it if two put it in opposite orders, each by more than any stated margin, and it's otherwise too close to tell if one is within that margin. Signs are counted likewise. A percentage is null where the mean size is within the margin. Agreement between methods doesn't show that they're right.", "quantities": [{"quantity": "the lowest temperature at which the film grows, limited or not, in K", "methods_and_checks": ["Our own mean-field simulations of thermal ALD on one face of the film, every 25 °C from 50 to 650 °C, with rate constants from plane-wave DFT: rev-vdW-DF2's structures and vibrations, and each functional's single points. Doses are 10 Pa of the precursor for 2 s and 100 Pa of each co-reactant for 10 s. optB88-vdW is close kin to rev-vdW-DF2, and RPBE has no dispersion, which can give a molecule a false barrier to landing. The model has only the film's own surface and buries free carbon only where a quantity says so, so it can miss the decomposition that ends a real window. It assumes that by-products never return, so that an uphill cycle can run, that a dose of Si or B limits itself, and that just one layer of a compound film can react in a cycle, and mixes freely. It also assumes that H and a co-reactant's own species don't crowd the precursor's, though in DFT's layers they do. Many windows rest on that, so a note gives rev-vdW-DF2's value with shared crowding where it differs. Each cycle has its own list of steps, whose choice can change a carbon-bearing precursor's growth hundreds of times, and decide whether there is any. A full layer can jam, since a step's products need their whole size in it, which can give a false lack of growth. Growth can be very sensitive to those sizes: making one residue 7% smaller cut one cycle's a hundredfold, and giving fragments that differ only in H their own sizes, in place of one, moved some onsets by over 200 K, in several functionals alike. Growth counts as the film's where it's near its composition, the precursor doesn't go on depositing with its residues, and no one foreign solid stays favoured, with over one atom a nm² of its foreign elements on the face, through all the doses (in unlimited growth, the precursor's) of the last cycle, or of most of the last ones where they swing. One usually is after some dose, so a real film may be impure. Growth doesn't count as self-limited where a longer dose of the precursor, or of a co-reactant with Al or Zn, was found to raise the deposit steeply, to several layers. All four functionals put every checked deposition from a halide, a carbonyl or RuO4 too far uphill, by about half of its enthalpy's mean size, so a lack of growth, or etching, may be false even where they agree. This model missed our pass mark against published processes (70% of each outcome right, and temperatures within 50 K, better than guessing their median and 75% in order). So did an earlier version, whose cases guided its changes. It ran at its own doses, on flat faces, and is fitted to no case, but wasn't built blind to any. Growth counted, self-limited or not, at any temperature that the paper tried, unless one foreign solid stayed favoured. The figures are rev-vdW-DF2's. Its new cases are too few for a pass. Of 6 processes that grew the metal, it grew it in 3, but all of those are just old cases with one more dose. In 6 that grew an oxide or a nitride, it grew no metal, but nothing else either. For 7 precursors, its temperatures of decomposition were a mean 219 K from the published ones (42% of the absolute temperature; +162 K with its sign), or 120 K (23%; +40 K) if their carbon can become graphite, against 85 K for guessing their median. Many of the published ones are only upper bounds, and one is disputed. On the old cases, which are no test of the changes, it grew the metal in 19 of the 24 that did (RPBE in 4, and rev-vdW-DF2 in 2 if every adsorbate crowds every other), and wrongly in 3 of the 11 that didn't. It was off by 78 K (16%; +58 K) in 18 lowest reported temperatures of growth, against 47 K for guessing, and by 267 K (50%; +255 K) in 8 of decomposition, or 126 K (24%; +37 K) with graphite, against 86 K. Temperatures outside 50 to 650 °C count as those ends, and without graphite 9 of the 15 precursors didn't decompose below 650 °C. Most of the processes that grew the metal burn the ligands of Ru, Rh or Ir, and none confirms the model's growth from a chloride, or of a silicide or an aluminide. The model also missed our pass mark on published processes for Co, Cu, Ni, Pt, W and four nitrides, with no silicide or aluminide among them. They were listed beforehand, but the model was then changed after runs on closely related cycles, and a few weren't calculated. In rev-vdW-DF2 it grew the metal in 13 of 15 that did (7 if every adsorbate crowds every other, and 4 in RPBE), though two of those were only a Cu precursor's own decomposition. The count stayed at 13 until more of nitrogen's steps were added, which made it 14, but that came after these results had been seen, so the gain is no test. It grew the metal in just 2 of 12 more that had been set aside as poorer tests. It grew a conducting nitride in 2 of 10 that did, and only from 450 °C. Of 28 that gave an oxide, another nitride or nothing, it wrongly grew the conductor in 11 (4 with that crowding), and nothing in 14. With O₂ or O₃ as the only co-reactant, all 12 processes of Co, Cu, Ni and W really gave oxides, but it gave the metal in 7. It was off by a mean 122 K (23% of the absolute temperature; +89 K with its sign) in 11 lowest reported temperatures of growth, most of all on the nitrides, against 79 K for guessing their median. In 11 temperatures of decomposition, many only bounds and none on Cu or Ni, it was off by 264 K (51%; +264 K), or 135 K (26%; +84 K) with graphite, against 66 K. Those figures count as 650 °C the 2 that didn't grow below that, and the 7 that didn't decompose (1 with graphite)."], "members": [{"member": "Ta((CH3)3CN)(N(CH3)2)3", "note": "None up to 923 K in rev-vdW-DF2, r²SCAN+rVV10, optB88-vdW and RPBE. Any metal from the precursor by itself grows at this compound face's rates, though it would soon cover the face, so such growth may be false. The precursor's carbon has no sink in the model's main runs, so any that stays shuts the face, and limits the growth by assumption. A lack of deposition by the precursor alone, or a window's upper end, is therefore no sign that it's stable. In the other limit, if its carbon can also become graphite with no barrier, which may be too easy, the precursor alone first goes on depositing at 350 °C in rev-vdW-DF2. Only bare C atoms and chains become graphite, so any other fragments can jam the face, and delay that by over 100 K."}, {"member": "Ta(CH3)3Cl2", "note": "None up to 923 K in RPBE. How much of it would form wasn't calculated. At 275 °C rev-vdW-DF2 favours solid TaC after Al(CH3)3, by 0.78 eV an atom. The model keeps such atoms on top, for another dose to remove, so a real film may be less pure, or that solid. Any metal from the precursor by itself grows at this compound face's rates, though it would soon cover the face, so such growth may be false. The precursor's carbon has no sink in the model's main runs, so any that stays shuts the face, and limits the growth by assumption. A lack of deposition by the precursor alone, or a window's upper end, is therefore no sign that it's stable. In the other limit, if its carbon can also become graphite with no barrier, which may be too easy, the precursor alone first goes on depositing at 350 °C in rev-vdW-DF2. Only bare C atoms and chains become graphite, so any other fragments can jam the face, and delay that by over 100 K. Growth counts as self-limited at 250 to 275 °C in r²SCAN+rVV10, but may not be saturated, since at up to 100 K less the deposit rises steeply with a longer dose. In rev-vdW-DF2 at 250 to 400 °C a dose converts or removes nearly all of the main solid in the one layer within reach, so with a deeper reach it might go on.", "rev-vdW-DF2": 548.0}, {"member": "Ta(CH3O)5", "note": "None up to 923 K in rev-vdW-DF2, r²SCAN+rVV10, optB88-vdW and RPBE. The precursor's carbon has no sink in the model's main runs, so any that stays shuts the face, and limits the growth by assumption. A lack of deposition by the precursor alone, or a window's upper end, is therefore no sign that it's stable. In the other limit, if its carbon can also become graphite with no barrier, which may be too easy, the precursor alone still stops up to 650 °C in rev-vdW-DF2. Other residues, or fragments that don't reach bare C, can still shut the face, so that is no sign of stability either. Near or below the simulated amounts of O*, DFT's layers rebuild the face or react, so their saturation is unsure, and a real face may go on reacting."}, {"member": "Ta(N(CH3)2)5", "note": "None up to 923 K in rev-vdW-DF2, r²SCAN+rVV10, optB88-vdW and RPBE. Any metal from the precursor by itself grows at this compound face's rates, though it would soon cover the face, so such growth may be false. The precursor's carbon has no sink in the model's main runs, so any that stays shuts the face, and limits the growth by assumption. A lack of deposition by the precursor alone, or a window's upper end, is therefore no sign that it's stable. In the other limit, if its carbon can also become graphite with no barrier, which may be too easy, the precursor alone still stops up to 650 °C in rev-vdW-DF2. Other residues, or fragments that don't reach bare C, can still shut the face, so that is no sign of stability either."}, {"member": "TaBr5", "note": "None up to 923 K in r²SCAN+rVV10. With shared crowding, 673 K. TaBr4 leaves as fast as its vapour pressure in the model allows at 125 to 150 °C in rev-vdW-DF2; 125 to 150 °C in r²SCAN+rVV10; 175 to 225 °C in optB88-vdW. That rate is an upper bound, and the pressure can be several powers of ten off, so any etching, onset or end of growth there is unsure. In rev-vdW-DF2 at 250 to 400 °C a dose converts or removes nearly all of the main solid in the one layer within reach, so with a deeper reach it might go on. Near or below the simulated amounts of Br*, DFT's layers rebuild the face or react, so their saturation is unsure, and a real face may go on reacting.", "RPBE": 848.0}, {"member": "TaCl5", "note": "None up to 923 K in r²SCAN+rVV10. With shared crowding, none. TaCl4 leaves as fast as its vapour pressure in the model allows at 125 °C in rev-vdW-DF2; 125 to 150 °C in r²SCAN+rVV10; 150 to 175 °C in optB88-vdW. That rate is an upper bound, and the pressure can be several powers of ten off, so any etching, onset or end of growth there is unsure. In rev-vdW-DF2 at 275 to 400 °C a dose converts or removes nearly all of the main solid in the one layer within reach, so with a deeper reach it might go on. Near or below the simulated amounts of Cl*, DFT's layers rebuild the face or react, so their saturation is unsure, and a real face may go on reacting.", "RPBE": 823.0}, {"member": "TaCp(CO)4", "note": "None up to 923 K in rev-vdW-DF2, r²SCAN+rVV10, optB88-vdW and RPBE. The precursor's carbon has no sink in the model's main runs, so any that stays shuts the face, and limits the growth by assumption. A lack of deposition by the precursor alone, or a window's upper end, is therefore no sign that it's stable. In the other limit, if its carbon can also become graphite with no barrier, which may be too easy, the precursor alone first goes on depositing at 550 °C in rev-vdW-DF2. Only bare C atoms and chains become graphite, so any other fragments can jam the face, and delay that by over 100 K."}, {"member": "TaF5", "note": "AlF or AlF3 or TaF4 leaves as fast as its vapour pressure in the model allows at 325 to 475 °C in rev-vdW-DF2; 300 and 425 to 625 °C in r²SCAN+rVV10; 325 to 350 and 425 to 525 °C in optB88-vdW. That rate is an upper bound, and the pressure can be several powers of ten off, so any etching, onset or end of growth there is unsure. At 375 to 400 °C in r²SCAN+rVV10 the cycles don't settle, but swing, and their mean is given. Such swings need the model's uniform layer, and may not be real. In rev-vdW-DF2 at 275 to 300 and 375 to 400 °C a dose converts or removes nearly all of the main solid in the one layer within reach, so with a deeper reach it might go on.", "RPBE": 873.0}, {"member": "TaI5", "note": "None up to 923 K in r²SCAN+rVV10 and RPBE. With shared crowding, 673 K. Any metal from the precursor by itself grows at this compound face's rates, though it would soon cover the face, so such growth may be false. TaI4 leaves as fast as its vapour pressure in the model allows at 150 to 175 °C in rev-vdW-DF2; 125 to 175 °C in r²SCAN+rVV10; 200 to 250 °C in optB88-vdW. That rate is an upper bound, and the pressure can be several powers of ten off, so any etching, onset or end of growth there is unsure. In rev-vdW-DF2 TaI5's dose is over 10,000 times its vapour pressure at 50 °C, so it would probably just condense there. The model doesn't let it, so any growth there may be false. In rev-vdW-DF2 at 250 to 400 °C a dose converts or removes nearly all of the main solid in the one layer within reach, so with a deeper reach it might go on."}]}, {"quantity": "the lowest temperature at which the precursor by itself goes on depositing its metal, or a carbide, nitride, oxide or phosphide of it, in K", "methods_and_checks": ["Our own mean-field simulations of thermal ALD on one face of the film, every 25 °C from 50 to 650 °C, with rate constants from plane-wave DFT: rev-vdW-DF2's structures and vibrations, and each functional's single points. Doses are 10 Pa of the precursor for 2 s and 100 Pa of each co-reactant for 10 s. optB88-vdW is close kin to rev-vdW-DF2, and RPBE has no dispersion, which can give a molecule a false barrier to landing. The model has only the film's own surface and buries free carbon only where a quantity says so, so it can miss the decomposition that ends a real window. It assumes that by-products never return, so that an uphill cycle can run, that a dose of Si or B limits itself, and that just one layer of a compound film can react in a cycle, and mixes freely. It also assumes that H and a co-reactant's own species don't crowd the precursor's, though in DFT's layers they do. Many windows rest on that, so a note gives rev-vdW-DF2's value with shared crowding where it differs. Each cycle has its own list of steps, whose choice can change a carbon-bearing precursor's growth hundreds of times, and decide whether there is any. A full layer can jam, since a step's products need their whole size in it, which can give a false lack of growth. Growth can be very sensitive to those sizes: making one residue 7% smaller cut one cycle's a hundredfold, and giving fragments that differ only in H their own sizes, in place of one, moved some onsets by over 200 K, in several functionals alike. Growth counts as the film's where it's near its composition, the precursor doesn't go on depositing with its residues, and no one foreign solid stays favoured, with over one atom a nm² of its foreign elements on the face, through all the doses (in unlimited growth, the precursor's) of the last cycle, or of most of the last ones where they swing. One usually is after some dose, so a real film may be impure. Growth doesn't count as self-limited where a longer dose of the precursor, or of a co-reactant with Al or Zn, was found to raise the deposit steeply, to several layers. All four functionals put every checked deposition from a halide, a carbonyl or RuO4 too far uphill, by about half of its enthalpy's mean size, so a lack of growth, or etching, may be false even where they agree. This model missed our pass mark against published processes (70% of each outcome right, and temperatures within 50 K, better than guessing their median and 75% in order). So did an earlier version, whose cases guided its changes. It ran at its own doses, on flat faces, and is fitted to no case, but wasn't built blind to any. Growth counted, self-limited or not, at any temperature that the paper tried, unless one foreign solid stayed favoured. The figures are rev-vdW-DF2's. Its new cases are too few for a pass. Of 6 processes that grew the metal, it grew it in 3, but all of those are just old cases with one more dose. In 6 that grew an oxide or a nitride, it grew no metal, but nothing else either. For 7 precursors, its temperatures of decomposition were a mean 219 K from the published ones (42% of the absolute temperature; +162 K with its sign), or 120 K (23%; +40 K) if their carbon can become graphite, against 85 K for guessing their median. Many of the published ones are only upper bounds, and one is disputed. On the old cases, which are no test of the changes, it grew the metal in 19 of the 24 that did (RPBE in 4, and rev-vdW-DF2 in 2 if every adsorbate crowds every other), and wrongly in 3 of the 11 that didn't. It was off by 78 K (16%; +58 K) in 18 lowest reported temperatures of growth, against 47 K for guessing, and by 267 K (50%; +255 K) in 8 of decomposition, or 126 K (24%; +37 K) with graphite, against 86 K. Temperatures outside 50 to 650 °C count as those ends, and without graphite 9 of the 15 precursors didn't decompose below 650 °C. Most of the processes that grew the metal burn the ligands of Ru, Rh or Ir, and none confirms the model's growth from a chloride, or of a silicide or an aluminide. The model also missed our pass mark on published processes for Co, Cu, Ni, Pt, W and four nitrides, with no silicide or aluminide among them. They were listed beforehand, but the model was then changed after runs on closely related cycles, and a few weren't calculated. In rev-vdW-DF2 it grew the metal in 13 of 15 that did (7 if every adsorbate crowds every other, and 4 in RPBE), though two of those were only a Cu precursor's own decomposition. The count stayed at 13 until more of nitrogen's steps were added, which made it 14, but that came after these results had been seen, so the gain is no test. It grew the metal in just 2 of 12 more that had been set aside as poorer tests. It grew a conducting nitride in 2 of 10 that did, and only from 450 °C. Of 28 that gave an oxide, another nitride or nothing, it wrongly grew the conductor in 11 (4 with that crowding), and nothing in 14. With O₂ or O₃ as the only co-reactant, all 12 processes of Co, Cu, Ni and W really gave oxides, but it gave the metal in 7. It was off by a mean 122 K (23% of the absolute temperature; +89 K with its sign) in 11 lowest reported temperatures of growth, most of all on the nitrides, against 79 K for guessing their median. In 11 temperatures of decomposition, many only bounds and none on Cu or Ni, it was off by 264 K (51%; +264 K), or 135 K (26%; +84 K) with graphite, against 66 K. Those figures count as 650 °C the 2 that didn't grow below that, and the 7 that didn't decompose (1 with graphite)."], "members": [{"member": "Ta((CH3)3CN)(N(CH3)2)3", "note": "No temperature can be given in RPBE. Any metal from the precursor by itself grows at this compound face's rates, though it would soon cover the face, so such growth may be false. The precursor's carbon has no sink in the model's main runs, so any that stays shuts the face, and limits the growth by assumption. A lack of deposition by the precursor alone, or a window's upper end, is therefore no sign that it's stable. In the other limit, if its carbon can also become graphite with no barrier, which may be too easy, the precursor alone first goes on depositing at 350 °C in rev-vdW-DF2. Only bare C atoms and chains become graphite, so any other fragments can jam the face, and delay that by over 100 K.", "rev-vdW-DF2": 623.0, "r²SCAN+rVV10": 923.0}, {"member": "Ta(CH3)3Cl2", "note": "No temperature can be given in RPBE. Any metal from the precursor by itself grows at this compound face's rates, though it would soon cover the face, so such growth may be false. The precursor's carbon has no sink in the model's main runs, so any that stays shuts the face, and limits the growth by assumption. A lack of deposition by the precursor alone, or a window's upper end, is therefore no sign that it's stable. In the other limit, if its carbon can also become graphite with no barrier, which may be too easy, the precursor alone first goes on depositing at 350 °C in rev-vdW-DF2. Only bare C atoms and chains become graphite, so any other fragments can jam the face, and delay that by over 100 K.", "rev-vdW-DF2": 623.0, "r²SCAN+rVV10": 873.0, "optB88-vdW": 623.0}, {"member": "Ta(CH3O)5", "note": "No temperature can be given in rev-vdW-DF2, r²SCAN+rVV10, optB88-vdW and RPBE. The precursor's carbon has no sink in the model's main runs, so any that stays shuts the face, and limits the growth by assumption. A lack of deposition by the precursor alone, or a window's upper end, is therefore no sign that it's stable. In the other limit, if its carbon can also become graphite with no barrier, which may be too easy, the precursor alone still stops up to 650 °C in rev-vdW-DF2. Other residues, or fragments that don't reach bare C, can still shut the face, so that is no sign of stability either. Near or below the simulated amounts of O*, DFT's layers rebuild the face or react, so their saturation is unsure, and a real face may go on reacting."}, {"member": "Ta(N(CH3)2)5", "note": "No temperature can be given in rev-vdW-DF2, r²SCAN+rVV10 and RPBE. Any metal from the precursor by itself grows at this compound face's rates, though it would soon cover the face, so such growth may be false. The precursor's carbon has no sink in the model's main runs, so any that stays shuts the face, and limits the growth by assumption. A lack of deposition by the precursor alone, or a window's upper end, is therefore no sign that it's stable. In the other limit, if its carbon can also become graphite with no barrier, which may be too easy, the precursor alone still stops up to 650 °C in rev-vdW-DF2. Other residues, or fragments that don't reach bare C, can still shut the face, so that is no sign of stability either.", "optB88-vdW": 748.0}, {"member": "TaBr5", "note": "None up to 923 K in rev-vdW-DF2, r²SCAN+rVV10, optB88-vdW and RPBE. TaBr4 leaves as fast as its vapour pressure in the model allows at 125 °C in rev-vdW-DF2; 125 °C in r²SCAN+rVV10; 175 °C in optB88-vdW. That rate is an upper bound, and the pressure can be several powers of ten off, so any etching, onset or end of growth there is unsure. Near or below the simulated amounts of Br*, DFT's layers rebuild the face or react, so their saturation is unsure, and a real face may go on reacting."}, {"member": "TaCl5", "note": "None up to 923 K in rev-vdW-DF2, r²SCAN+rVV10, optB88-vdW and RPBE. TaCl4 leaves as fast as its vapour pressure in the model allows at 150 °C in optB88-vdW. That rate is an upper bound, and the pressure can be several powers of ten off, so any etching, onset or end of growth there is unsure. Near or below the simulated amounts of Cl*, DFT's layers rebuild the face or react, so their saturation is unsure, and a real face may go on reacting."}, {"member": "TaCp(CO)4", "note": "No temperature can be given in rev-vdW-DF2, r²SCAN+rVV10, optB88-vdW and RPBE. The precursor's carbon has no sink in the model's main runs, so any that stays shuts the face, and limits the growth by assumption. A lack of deposition by the precursor alone, or a window's upper end, is therefore no sign that it's stable. In the other limit, if its carbon can also become graphite with no barrier, which may be too easy, the precursor alone first goes on depositing at 550 °C in rev-vdW-DF2. Only bare C atoms and chains become graphite, so any other fragments can jam the face, and delay that by over 100 K."}, {"member": "TaF5", "note": "None up to 923 K in rev-vdW-DF2, r²SCAN+rVV10, optB88-vdW and RPBE. AlF or AlF3 leaves as fast as its vapour pressure in the model allows at 375 °C in rev-vdW-DF2; 425 to 450 and 500 °C in r²SCAN+rVV10; 425 °C in optB88-vdW. That rate is an upper bound, and the pressure can be several powers of ten off, so any etching, onset or end of growth there is unsure."}, {"member": "TaI5", "note": "None up to 923 K in rev-vdW-DF2, r²SCAN+rVV10 and optB88-vdW. Any metal from the precursor by itself grows at this compound face's rates, though it would soon cover the face, so such growth may be false. TaI4 leaves as fast as its vapour pressure in the model allows at 150 °C in rev-vdW-DF2; 125 to 150 °C in r²SCAN+rVV10; 200 to 250 °C in optB88-vdW. That rate is an upper bound, and the pressure can be several powers of ten off, so any etching, onset or end of growth there is unsure. In rev-vdW-DF2 TaI5's dose is over 10,000 times its vapour pressure at 50 °C, so it would probably just condense there. The model doesn't let it, so any growth there may be false.", "RPBE": 748.0}]}, {"quantity": "the lowest temperature at which one dose of the precursor by itself leaves a C atom a nm² in broken ligands, in K", "methods_and_checks": ["Our own mean-field simulations of thermal ALD on one face of the film, every 25 °C from 50 to 650 °C, with rate constants from plane-wave DFT: rev-vdW-DF2's structures and vibrations, and each functional's single points. Doses are 10 Pa of the precursor for 2 s and 100 Pa of each co-reactant for 10 s. optB88-vdW is close kin to rev-vdW-DF2, and RPBE has no dispersion, which can give a molecule a false barrier to landing. The model has only the film's own surface and buries free carbon only where a quantity says so, so it can miss the decomposition that ends a real window. It assumes that by-products never return, so that an uphill cycle can run, that a dose of Si or B limits itself, and that just one layer of a compound film can react in a cycle, and mixes freely. It also assumes that H and a co-reactant's own species don't crowd the precursor's, though in DFT's layers they do. Many windows rest on that, so a note gives rev-vdW-DF2's value with shared crowding where it differs. Each cycle has its own list of steps, whose choice can change a carbon-bearing precursor's growth hundreds of times, and decide whether there is any. A full layer can jam, since a step's products need their whole size in it, which can give a false lack of growth. Growth can be very sensitive to those sizes: making one residue 7% smaller cut one cycle's a hundredfold, and giving fragments that differ only in H their own sizes, in place of one, moved some onsets by over 200 K, in several functionals alike. Growth counts as the film's where it's near its composition, the precursor doesn't go on depositing with its residues, and no one foreign solid stays favoured, with over one atom a nm² of its foreign elements on the face, through all the doses (in unlimited growth, the precursor's) of the last cycle, or of most of the last ones where they swing. One usually is after some dose, so a real film may be impure. Growth doesn't count as self-limited where a longer dose of the precursor, or of a co-reactant with Al or Zn, was found to raise the deposit steeply, to several layers. All four functionals put every checked deposition from a halide, a carbonyl or RuO4 too far uphill, by about half of its enthalpy's mean size, so a lack of growth, or etching, may be false even where they agree. This model missed our pass mark against published processes (70% of each outcome right, and temperatures within 50 K, better than guessing their median and 75% in order). So did an earlier version, whose cases guided its changes. It ran at its own doses, on flat faces, and is fitted to no case, but wasn't built blind to any. Growth counted, self-limited or not, at any temperature that the paper tried, unless one foreign solid stayed favoured. The figures are rev-vdW-DF2's. Its new cases are too few for a pass. Of 6 processes that grew the metal, it grew it in 3, but all of those are just old cases with one more dose. In 6 that grew an oxide or a nitride, it grew no metal, but nothing else either. For 7 precursors, its temperatures of decomposition were a mean 219 K from the published ones (42% of the absolute temperature; +162 K with its sign), or 120 K (23%; +40 K) if their carbon can become graphite, against 85 K for guessing their median. Many of the published ones are only upper bounds, and one is disputed. On the old cases, which are no test of the changes, it grew the metal in 19 of the 24 that did (RPBE in 4, and rev-vdW-DF2 in 2 if every adsorbate crowds every other), and wrongly in 3 of the 11 that didn't. It was off by 78 K (16%; +58 K) in 18 lowest reported temperatures of growth, against 47 K for guessing, and by 267 K (50%; +255 K) in 8 of decomposition, or 126 K (24%; +37 K) with graphite, against 86 K. Temperatures outside 50 to 650 °C count as those ends, and without graphite 9 of the 15 precursors didn't decompose below 650 °C. Most of the processes that grew the metal burn the ligands of Ru, Rh or Ir, and none confirms the model's growth from a chloride, or of a silicide or an aluminide. The model also missed our pass mark on published processes for Co, Cu, Ni, Pt, W and four nitrides, with no silicide or aluminide among them. They were listed beforehand, but the model was then changed after runs on closely related cycles, and a few weren't calculated. In rev-vdW-DF2 it grew the metal in 13 of 15 that did (7 if every adsorbate crowds every other, and 4 in RPBE), though two of those were only a Cu precursor's own decomposition. The count stayed at 13 until more of nitrogen's steps were added, which made it 14, but that came after these results had been seen, so the gain is no test. It grew the metal in just 2 of 12 more that had been set aside as poorer tests. It grew a conducting nitride in 2 of 10 that did, and only from 450 °C. Of 28 that gave an oxide, another nitride or nothing, it wrongly grew the conductor in 11 (4 with that crowding), and nothing in 14. With O₂ or O₃ as the only co-reactant, all 12 processes of Co, Cu, Ni and W really gave oxides, but it gave the metal in 7. It was off by a mean 122 K (23% of the absolute temperature; +89 K with its sign) in 11 lowest reported temperatures of growth, most of all on the nitrides, against 79 K for guessing their median. In 11 temperatures of decomposition, many only bounds and none on Cu or Ni, it was off by 264 K (51%; +264 K), or 135 K (26%; +84 K) with graphite, against 66 K. Those figures count as 650 °C the 2 that didn't grow below that, and the 7 that didn't decompose (1 with graphite)."], "members": [{"member": "Ta((CH3)3CN)(N(CH3)2)3", "note": "None up to 923 K in RPBE. Any metal from the precursor by itself grows at this compound face's rates, though it would soon cover the face, so such growth may be false. The precursor's carbon has no sink in the model's main runs, so any that stays shuts the face, and limits the growth by assumption. A lack of deposition by the precursor alone, or a window's upper end, is therefore no sign that it's stable. In the other limit, if its carbon can also become graphite with no barrier, which may be too easy, the precursor alone first goes on depositing at 350 °C in rev-vdW-DF2. Only bare C atoms and chains become graphite, so any other fragments can jam the face, and delay that by over 100 K.", "rev-vdW-DF2": 748.0, "optB88-vdW": 798.0}, {"member": "Ta(CH3)3Cl2", "note": "None up to 923 K in rev-vdW-DF2, r²SCAN+rVV10 and RPBE. Any metal from the precursor by itself grows at this compound face's rates, though it would soon cover the face, so such growth may be false. The precursor's carbon has no sink in the model's main runs, so any that stays shuts the face, and limits the growth by assumption. A lack of deposition by the precursor alone, or a window's upper end, is therefore no sign that it's stable. In the other limit, if its carbon can also become graphite with no barrier, which may be too easy, the precursor alone first goes on depositing at 350 °C in rev-vdW-DF2. Only bare C atoms and chains become graphite, so any other fragments can jam the face, and delay that by over 100 K."}, {"member": "Ta(CH3O)5", "note": "None up to 923 K in rev-vdW-DF2, r²SCAN+rVV10 and RPBE. The precursor's carbon has no sink in the model's main runs, so any that stays shuts the face, and limits the growth by assumption. A lack of deposition by the precursor alone, or a window's upper end, is therefore no sign that it's stable. In the other limit, if its carbon can also become graphite with no barrier, which may be too easy, the precursor alone still stops up to 650 °C in rev-vdW-DF2. Other residues, or fragments that don't reach bare C, can still shut the face, so that is no sign of stability either. Near or below the simulated amounts of O*, DFT's layers rebuild the face or react, so their saturation is unsure, and a real face may go on reacting.", "optB88-vdW": 548.0}, {"member": "Ta(N(CH3)2)5", "note": "None up to 923 K in rev-vdW-DF2 and RPBE. Any metal from the precursor by itself grows at this compound face's rates, though it would soon cover the face, so such growth may be false. The precursor's carbon has no sink in the model's main runs, so any that stays shuts the face, and limits the growth by assumption. A lack of deposition by the precursor alone, or a window's upper end, is therefore no sign that it's stable. In the other limit, if its carbon can also become graphite with no barrier, which may be too easy, the precursor alone still stops up to 650 °C in rev-vdW-DF2. Other residues, or fragments that don't reach bare C, can still shut the face, so that is no sign of stability either.", "optB88-vdW": 473.0}, {"member": "TaCp(CO)4", "note": "None up to 923 K in RPBE. The precursor's carbon has no sink in the model's main runs, so any that stays shuts the face, and limits the growth by assumption. A lack of deposition by the precursor alone, or a window's upper end, is therefore no sign that it's stable. In the other limit, if its carbon can also become graphite with no barrier, which may be too easy, the precursor alone first goes on depositing at 550 °C in rev-vdW-DF2. Only bare C atoms and chains become graphite, so any other fragments can jam the face, and delay that by over 100 K.", "rev-vdW-DF2": 623.0, "optB88-vdW": 623.0}]}, {"quantity": "the lowest temperature at which the precursor by itself goes on depositing if its carbon can also become graphite with no barrier, in K", "methods_and_checks": ["Our own mean-field simulations of thermal ALD on one face of the film, every 25 °C from 50 to 650 °C, with rate constants from plane-wave DFT: rev-vdW-DF2's structures and vibrations, and each functional's single points. Doses are 10 Pa of the precursor for 2 s and 100 Pa of each co-reactant for 10 s. optB88-vdW is close kin to rev-vdW-DF2, and RPBE has no dispersion, which can give a molecule a false barrier to landing. The model has only the film's own surface and buries free carbon only where a quantity says so, so it can miss the decomposition that ends a real window. It assumes that by-products never return, so that an uphill cycle can run, that a dose of Si or B limits itself, and that just one layer of a compound film can react in a cycle, and mixes freely. It also assumes that H and a co-reactant's own species don't crowd the precursor's, though in DFT's layers they do. Many windows rest on that, so a note gives rev-vdW-DF2's value with shared crowding where it differs. Each cycle has its own list of steps, whose choice can change a carbon-bearing precursor's growth hundreds of times, and decide whether there is any. A full layer can jam, since a step's products need their whole size in it, which can give a false lack of growth. Growth can be very sensitive to those sizes: making one residue 7% smaller cut one cycle's a hundredfold, and giving fragments that differ only in H their own sizes, in place of one, moved some onsets by over 200 K, in several functionals alike. Growth counts as the film's where it's near its composition, the precursor doesn't go on depositing with its residues, and no one foreign solid stays favoured, with over one atom a nm² of its foreign elements on the face, through all the doses (in unlimited growth, the precursor's) of the last cycle, or of most of the last ones where they swing. One usually is after some dose, so a real film may be impure. Growth doesn't count as self-limited where a longer dose of the precursor, or of a co-reactant with Al or Zn, was found to raise the deposit steeply, to several layers. All four functionals put every checked deposition from a halide, a carbonyl or RuO4 too far uphill, by about half of its enthalpy's mean size, so a lack of growth, or etching, may be false even where they agree. This model missed our pass mark against published processes (70% of each outcome right, and temperatures within 50 K, better than guessing their median and 75% in order). So did an earlier version, whose cases guided its changes. It ran at its own doses, on flat faces, and is fitted to no case, but wasn't built blind to any. Growth counted, self-limited or not, at any temperature that the paper tried, unless one foreign solid stayed favoured. The figures are rev-vdW-DF2's. Its new cases are too few for a pass. Of 6 processes that grew the metal, it grew it in 3, but all of those are just old cases with one more dose. In 6 that grew an oxide or a nitride, it grew no metal, but nothing else either. For 7 precursors, its temperatures of decomposition were a mean 219 K from the published ones (42% of the absolute temperature; +162 K with its sign), or 120 K (23%; +40 K) if their carbon can become graphite, against 85 K for guessing their median. Many of the published ones are only upper bounds, and one is disputed. On the old cases, which are no test of the changes, it grew the metal in 19 of the 24 that did (RPBE in 4, and rev-vdW-DF2 in 2 if every adsorbate crowds every other), and wrongly in 3 of the 11 that didn't. It was off by 78 K (16%; +58 K) in 18 lowest reported temperatures of growth, against 47 K for guessing, and by 267 K (50%; +255 K) in 8 of decomposition, or 126 K (24%; +37 K) with graphite, against 86 K. Temperatures outside 50 to 650 °C count as those ends, and without graphite 9 of the 15 precursors didn't decompose below 650 °C. Most of the processes that grew the metal burn the ligands of Ru, Rh or Ir, and none confirms the model's growth from a chloride, or of a silicide or an aluminide. The model also missed our pass mark on published processes for Co, Cu, Ni, Pt, W and four nitrides, with no silicide or aluminide among them. They were listed beforehand, but the model was then changed after runs on closely related cycles, and a few weren't calculated. In rev-vdW-DF2 it grew the metal in 13 of 15 that did (7 if every adsorbate crowds every other, and 4 in RPBE), though two of those were only a Cu precursor's own decomposition. The count stayed at 13 until more of nitrogen's steps were added, which made it 14, but that came after these results had been seen, so the gain is no test. It grew the metal in just 2 of 12 more that had been set aside as poorer tests. It grew a conducting nitride in 2 of 10 that did, and only from 450 °C. Of 28 that gave an oxide, another nitride or nothing, it wrongly grew the conductor in 11 (4 with that crowding), and nothing in 14. With O₂ or O₃ as the only co-reactant, all 12 processes of Co, Cu, Ni and W really gave oxides, but it gave the metal in 7. It was off by a mean 122 K (23% of the absolute temperature; +89 K with its sign) in 11 lowest reported temperatures of growth, most of all on the nitrides, against 79 K for guessing their median. In 11 temperatures of decomposition, many only bounds and none on Cu or Ni, it was off by 264 K (51%; +264 K), or 135 K (26%; +84 K) with graphite, against 66 K. Those figures count as 650 °C the 2 that didn't grow below that, and the 7 that didn't decompose (1 with graphite)."], "members": [{"member": "Ta((CH3)3CN)(N(CH3)2)3", "note": "No temperature can be given in RPBE. Any metal from the precursor by itself grows at this compound face's rates, though it would soon cover the face, so such growth may be false. The precursor's carbon has no sink in the model's main runs, so any that stays shuts the face, and limits the growth by assumption. A lack of deposition by the precursor alone, or a window's upper end, is therefore no sign that it's stable. In the other limit, if its carbon can also become graphite with no barrier, which may be too easy, the precursor alone first goes on depositing at 350 °C in rev-vdW-DF2. Only bare C atoms and chains become graphite, so any other fragments can jam the face, and delay that by over 100 K.", "rev-vdW-DF2": 623.0}, {"member": "Ta(CH3)3Cl2", "note": "No temperature can be given in RPBE. Any metal from the precursor by itself grows at this compound face's rates, though it would soon cover the face, so such growth may be false. The precursor's carbon has no sink in the model's main runs, so any that stays shuts the face, and limits the growth by assumption. A lack of deposition by the precursor alone, or a window's upper end, is therefore no sign that it's stable. In the other limit, if its carbon can also become graphite with no barrier, which may be too easy, the precursor alone first goes on depositing at 350 °C in rev-vdW-DF2. Only bare C atoms and chains become graphite, so any other fragments can jam the face, and delay that by over 100 K.", "rev-vdW-DF2": 623.0, "r²SCAN+rVV10": 873.0, "optB88-vdW": 623.0}, {"member": "Ta(CH3O)5", "note": "No temperature can be given in rev-vdW-DF2, r²SCAN+rVV10, optB88-vdW and RPBE. The precursor's carbon has no sink in the model's main runs, so any that stays shuts the face, and limits the growth by assumption. A lack of deposition by the precursor alone, or a window's upper end, is therefore no sign that it's stable. In the other limit, if its carbon can also become graphite with no barrier, which may be too easy, the precursor alone still stops up to 650 °C in rev-vdW-DF2. Other residues, or fragments that don't reach bare C, can still shut the face, so that is no sign of stability either. Near or below the simulated amounts of O*, DFT's layers rebuild the face or react, so their saturation is unsure, and a real face may go on reacting."}, {"member": "Ta(N(CH3)2)5", "note": "No temperature can be given in rev-vdW-DF2, r²SCAN+rVV10 and RPBE. Any metal from the precursor by itself grows at this compound face's rates, though it would soon cover the face, so such growth may be false. The precursor's carbon has no sink in the model's main runs, so any that stays shuts the face, and limits the growth by assumption. A lack of deposition by the precursor alone, or a window's upper end, is therefore no sign that it's stable. In the other limit, if its carbon can also become graphite with no barrier, which may be too easy, the precursor alone still stops up to 650 °C in rev-vdW-DF2. Other residues, or fragments that don't reach bare C, can still shut the face, so that is no sign of stability either.", "optB88-vdW": 748.0}, {"member": "TaCp(CO)4", "note": "No temperature can be given in r²SCAN+rVV10 and RPBE. With shared crowding, 848 K. The precursor's carbon has no sink in the model's main runs, so any that stays shuts the face, and limits the growth by assumption. A lack of deposition by the precursor alone, or a window's upper end, is therefore no sign that it's stable. In the other limit, if its carbon can also become graphite with no barrier, which may be too easy, the precursor alone first goes on depositing at 550 °C in rev-vdW-DF2. Only bare C atoms and chains become graphite, so any other fragments can jam the face, and delay that by over 100 K.", "rev-vdW-DF2": 823.0, "optB88-vdW": 798.0}]}, {"quantity": "the width of the film's window of self-limited growth up to 400 °C, in K (25 for each temperature in it)", "methods_and_checks": ["Our own mean-field simulations of thermal ALD on one face of the film, every 25 °C from 50 to 650 °C, with rate constants from plane-wave DFT: rev-vdW-DF2's structures and vibrations, and each functional's single points. Doses are 10 Pa of the precursor for 2 s and 100 Pa of each co-reactant for 10 s. optB88-vdW is close kin to rev-vdW-DF2, and RPBE has no dispersion, which can give a molecule a false barrier to landing. The model has only the film's own surface and buries free carbon only where a quantity says so, so it can miss the decomposition that ends a real window. It assumes that by-products never return, so that an uphill cycle can run, that a dose of Si or B limits itself, and that just one layer of a compound film can react in a cycle, and mixes freely. It also assumes that H and a co-reactant's own species don't crowd the precursor's, though in DFT's layers they do. Many windows rest on that, so a note gives rev-vdW-DF2's value with shared crowding where it differs. Each cycle has its own list of steps, whose choice can change a carbon-bearing precursor's growth hundreds of times, and decide whether there is any. A full layer can jam, since a step's products need their whole size in it, which can give a false lack of growth. Growth can be very sensitive to those sizes: making one residue 7% smaller cut one cycle's a hundredfold, and giving fragments that differ only in H their own sizes, in place of one, moved some onsets by over 200 K, in several functionals alike. Growth counts as the film's where it's near its composition, the precursor doesn't go on depositing with its residues, and no one foreign solid stays favoured, with over one atom a nm² of its foreign elements on the face, through all the doses (in unlimited growth, the precursor's) of the last cycle, or of most of the last ones where they swing. One usually is after some dose, so a real film may be impure. Growth doesn't count as self-limited where a longer dose of the precursor, or of a co-reactant with Al or Zn, was found to raise the deposit steeply, to several layers. All four functionals put every checked deposition from a halide, a carbonyl or RuO4 too far uphill, by about half of its enthalpy's mean size, so a lack of growth, or etching, may be false even where they agree. This model missed our pass mark against published processes (70% of each outcome right, and temperatures within 50 K, better than guessing their median and 75% in order). So did an earlier version, whose cases guided its changes. It ran at its own doses, on flat faces, and is fitted to no case, but wasn't built blind to any. Growth counted, self-limited or not, at any temperature that the paper tried, unless one foreign solid stayed favoured. The figures are rev-vdW-DF2's. Its new cases are too few for a pass. Of 6 processes that grew the metal, it grew it in 3, but all of those are just old cases with one more dose. In 6 that grew an oxide or a nitride, it grew no metal, but nothing else either. For 7 precursors, its temperatures of decomposition were a mean 219 K from the published ones (42% of the absolute temperature; +162 K with its sign), or 120 K (23%; +40 K) if their carbon can become graphite, against 85 K for guessing their median. Many of the published ones are only upper bounds, and one is disputed. On the old cases, which are no test of the changes, it grew the metal in 19 of the 24 that did (RPBE in 4, and rev-vdW-DF2 in 2 if every adsorbate crowds every other), and wrongly in 3 of the 11 that didn't. It was off by 78 K (16%; +58 K) in 18 lowest reported temperatures of growth, against 47 K for guessing, and by 267 K (50%; +255 K) in 8 of decomposition, or 126 K (24%; +37 K) with graphite, against 86 K. Temperatures outside 50 to 650 °C count as those ends, and without graphite 9 of the 15 precursors didn't decompose below 650 °C. Most of the processes that grew the metal burn the ligands of Ru, Rh or Ir, and none confirms the model's growth from a chloride, or of a silicide or an aluminide. The model also missed our pass mark on published processes for Co, Cu, Ni, Pt, W and four nitrides, with no silicide or aluminide among them. They were listed beforehand, but the model was then changed after runs on closely related cycles, and a few weren't calculated. In rev-vdW-DF2 it grew the metal in 13 of 15 that did (7 if every adsorbate crowds every other, and 4 in RPBE), though two of those were only a Cu precursor's own decomposition. The count stayed at 13 until more of nitrogen's steps were added, which made it 14, but that came after these results had been seen, so the gain is no test. It grew the metal in just 2 of 12 more that had been set aside as poorer tests. It grew a conducting nitride in 2 of 10 that did, and only from 450 °C. Of 28 that gave an oxide, another nitride or nothing, it wrongly grew the conductor in 11 (4 with that crowding), and nothing in 14. With O₂ or O₃ as the only co-reactant, all 12 processes of Co, Cu, Ni and W really gave oxides, but it gave the metal in 7. It was off by a mean 122 K (23% of the absolute temperature; +89 K with its sign) in 11 lowest reported temperatures of growth, most of all on the nitrides, against 79 K for guessing their median. In 11 temperatures of decomposition, many only bounds and none on Cu or Ni, it was off by 264 K (51%; +264 K), or 135 K (26%; +84 K) with graphite, against 66 K. Those figures count as 650 °C the 2 that didn't grow below that, and the 7 that didn't decompose (1 with graphite)."], "members": [{"member": "Ta((CH3)3CN)(N(CH3)2)3", "note": "Any metal from the precursor by itself grows at this compound face's rates, though it would soon cover the face, so such growth may be false. The precursor's carbon has no sink in the model's main runs, so any that stays shuts the face, and limits the growth by assumption. A lack of deposition by the precursor alone, or a window's upper end, is therefore no sign that it's stable. In the other limit, if its carbon can also become graphite with no barrier, which may be too easy, the precursor alone first goes on depositing at 350 °C in rev-vdW-DF2. Only bare C atoms and chains become graphite, so any other fragments can jam the face, and delay that by over 100 K.", "rev-vdW-DF2": 0.0, "r²SCAN+rVV10": 0.0, "RPBE": 0.0}, {"member": "Ta(CH3)3Cl2", "note": "With shared crowding, 75 K. At 275 °C rev-vdW-DF2 favours solid TaC after Al(CH3)3, by 0.78 eV an atom. The model keeps such atoms on top, for another dose to remove, so a real film may be less pure, or that solid. Any metal from the precursor by itself grows at this compound face's rates, though it would soon cover the face, so such growth may be false. The precursor's carbon has no sink in the model's main runs, so any that stays shuts the face, and limits the growth by assumption. A lack of deposition by the precursor alone, or a window's upper end, is therefore no sign that it's stable. In the other limit, if its carbon can also become graphite with no barrier, which may be too easy, the precursor alone first goes on depositing at 350 °C in rev-vdW-DF2. Only bare C atoms and chains become graphite, so any other fragments can jam the face, and delay that by over 100 K. Growth counts as self-limited at 250 to 275 °C in r²SCAN+rVV10, but may not be saturated, since at up to 100 K less the deposit rises steeply with a longer dose. In rev-vdW-DF2 at 250 to 400 °C a dose converts or removes nearly all of the main solid in the one layer within reach, so with a deeper reach it might go on.", "rev-vdW-DF2": 25.0, "r²SCAN+rVV10": 0.0, "RPBE": 0.0}, {"member": "Ta(CH3O)5", "note": "The precursor's carbon has no sink in the model's main runs, so any that stays shuts the face, and limits the growth by assumption. A lack of deposition by the precursor alone, or a window's upper end, is therefore no sign that it's stable. In the other limit, if its carbon can also become graphite with no barrier, which may be too easy, the precursor alone still stops up to 650 °C in rev-vdW-DF2. Other residues, or fragments that don't reach bare C, can still shut the face, so that is no sign of stability either. Near or below the simulated amounts of O*, DFT's layers rebuild the face or react, so their saturation is unsure, and a real face may go on reacting.", "rev-vdW-DF2": 0.0, "r²SCAN+rVV10": 0.0, "RPBE": 0.0}, {"member": "Ta(N(CH3)2)5", "note": "Any metal from the precursor by itself grows at this compound face's rates, though it would soon cover the face, so such growth may be false. The precursor's carbon has no sink in the model's main runs, so any that stays shuts the face, and limits the growth by assumption. A lack of deposition by the precursor alone, or a window's upper end, is therefore no sign that it's stable. In the other limit, if its carbon can also become graphite with no barrier, which may be too easy, the precursor alone still stops up to 650 °C in rev-vdW-DF2. Other residues, or fragments that don't reach bare C, can still shut the face, so that is no sign of stability either.", "rev-vdW-DF2": 0.0, "r²SCAN+rVV10": 0.0, "RPBE": 0.0}, {"member": "TaBr5", "note": "TaBr4 leaves as fast as its vapour pressure in the model allows at 125 to 150 °C in rev-vdW-DF2; 125 to 150 °C in r²SCAN+rVV10; 175 to 225 °C in optB88-vdW. That rate is an upper bound, and the pressure can be several powers of ten off, so any etching, onset or end of growth there is unsure. In rev-vdW-DF2 at 250 to 400 °C a dose converts or removes nearly all of the main solid in the one layer within reach, so with a deeper reach it might go on. Near or below the simulated amounts of Br*, DFT's layers rebuild the face or react, so their saturation is unsure, and a real face may go on reacting.", "rev-vdW-DF2": 0.0, "r²SCAN+rVV10": 0.0, "RPBE": 0.0}, {"member": "TaCl5", "note": "TaCl4 leaves as fast as its vapour pressure in the model allows at 125 °C in rev-vdW-DF2; 125 to 150 °C in r²SCAN+rVV10; 150 to 175 °C in optB88-vdW. That rate is an upper bound, and the pressure can be several powers of ten off, so any etching, onset or end of growth there is unsure. In rev-vdW-DF2 at 275 to 400 °C a dose converts or removes nearly all of the main solid in the one layer within reach, so with a deeper reach it might go on. Near or below the simulated amounts of Cl*, DFT's layers rebuild the face or react, so their saturation is unsure, and a real face may go on reacting.", "rev-vdW-DF2": 0.0, "r²SCAN+rVV10": 0.0, "RPBE": 0.0}, {"member": "TaCp(CO)4", "note": "The precursor's carbon has no sink in the model's main runs, so any that stays shuts the face, and limits the growth by assumption. A lack of deposition by the precursor alone, or a window's upper end, is therefore no sign that it's stable. In the other limit, if its carbon can also become graphite with no barrier, which may be too easy, the precursor alone first goes on depositing at 550 °C in rev-vdW-DF2. Only bare C atoms and chains become graphite, so any other fragments can jam the face, and delay that by over 100 K.", "rev-vdW-DF2": 0.0, "r²SCAN+rVV10": 0.0, "RPBE": 0.0}, {"member": "TaF5", "note": "With shared crowding, 25 K. AlF or AlF3 or TaF4 leaves as fast as its vapour pressure in the model allows at 325 to 475 °C in rev-vdW-DF2; 300 and 425 to 625 °C in r²SCAN+rVV10; 325 to 350 and 425 to 525 °C in optB88-vdW. That rate is an upper bound, and the pressure can be several powers of ten off, so any etching, onset or end of growth there is unsure. At 375 to 400 °C in r²SCAN+rVV10 the cycles don't settle, but swing, and their mean is given. Such swings need the model's uniform layer, and may not be real. In rev-vdW-DF2 at 275 to 300 and 375 to 400 °C a dose converts or removes nearly all of the main solid in the one layer within reach, so with a deeper reach it might go on.", "rev-vdW-DF2": 0.0, "r²SCAN+rVV10": 0.0, "RPBE": 0.0}, {"member": "TaI5", "note": "Any metal from the precursor by itself grows at this compound face's rates, though it would soon cover the face, so such growth may be false. TaI4 leaves as fast as its vapour pressure in the model allows at 150 to 175 °C in rev-vdW-DF2; 125 to 175 °C in r²SCAN+rVV10; 200 to 250 °C in optB88-vdW. That rate is an upper bound, and the pressure can be several powers of ten off, so any etching, onset or end of growth there is unsure. In rev-vdW-DF2 TaI5's dose is over 10,000 times its vapour pressure at 50 °C, so it would probably just condense there. The model doesn't let it, so any growth there may be false. In rev-vdW-DF2 at 250 to 400 °C a dose converts or removes nearly all of the main solid in the one layer within reach, so with a deeper reach it might go on.", "rev-vdW-DF2": 0.0, "r²SCAN+rVV10": 0.0, "RPBE": 0.0}]}]}